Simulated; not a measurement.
{"formula": "CaGa4S7", "space_group": "Pmn2_1", "property": "band gap", "method": {"name": "HSE06, without phonons or spin–orbit coupling, but for the values that name the coupling", "program": "dft", "known_error": "In our tests on 150 semiconductors to which it gave 1 to 4 eV, HSE06 missed the measured gap by 0.3 eV on average, and was up to about 1 eV too narrow in ionic ones."}, "notes": ["Coordinates of k are in the reciprocal axes of the conventional cell."], "caution": "The crystal's structure or ground state is in some doubt; see the notes after the results.", "values": {"band_gap_eV": 3.79, "gap_type": "direct", "valence_top_at": "Γ", "conduction_bottom_at": "Γ", "least_direct_gap_eV": 3.79, "band_gap_with_spin_orbit_eV": 3.79}, "structure": {"cell": {"a": 15.045, "b": 6.263, "c": 6.08}, "sites": [["Ca", "2a", 0, 0.0804, 0], ["Ga", "4b", 0.1208, 0.6514, 0.2266], ["Ga", "4b", 0.2508, 0.1665, 0.2379], ["S", "2a", 0, 0.8195, 0.3668], ["S", "4b", 0.1167, 0.3032, 0.3202], ["S", "4b", 0.1158, 0.7248, -0.1399], ["S", "4b", 0.2511, 0.187, -0.1459]], "relaxed_in": "r²SCAN", "starting_structure": "a guess, made by putting other elements into a known structure and scaling its cell"}, "ground_state": {"method": "r²SCAN", "program": "dft", "energy_above_hull_meV_per_atom": 50, "band_gap_eV": 3.18, "magnetic_order": "none"}, "notes_on_the_results": {"notes": ["The valence bands are as high at the zone-boundary point k = (0, 0.5, 0), to within 0.01 eV.", "Spin–orbit coupling doesn't change the gap in r²SCAN on this structure, and so is taken not to change HSE06's.", "The remaining notes are on the crystal's structure and ground state.", "The crystal's relaxation moved far from the starting structure."]}, "run_times": {"this_property": ["HSE06 single point with band energies (24 atoms, 12 k-points, bands at 6 k-points): 26 s on 16 vCPUs (AMD EPYC).", "r²SCAN+SOC single point with band energies (24 atoms, 18 k-points, with a search for the band edges over many further k-points): 99 s on 16 vCPUs (AMD EPYC).", "Together these used 33 vCPU-minutes.", "Of these, the runs added for a study of the band edges with spin–orbit coupling (methods run: r²SCAN+SOC) used 26 vCPU-minutes.", "A calculation may also rest on runs that weren't added for it."]}}